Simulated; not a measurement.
{"material": "Fm-3m PaN(100) on I4/mmm CaO₂(001)", "family": "metals on semiconductors and insulators", "design": {"substrate": "CaO2", "film": "PaN", "fit": 1}, "method": "One abrupt interface between two stoichiometric slabs in vacuum, at 0 K, with the film strained to the substrate. Indices are on the axes of each space group's standard setting. Each crystal was relaxed beforehand in r²SCAN+rVV10 in VASP. The learned potential PET-MAD ranked its faces and endings, and with D3 chose the arrangement, and but for magnetic metals and some other magnets set the film's thinning and inner displacements and each slab's far face, which DFT holds as they are. r²SCAN+rVV10 in our DFT code (PAW, 480 eV, dipole correction) relaxed up to 6 Å on each side of the interface, and the same atoms of each slab alone, for up to three pairs of endings. The values are those of the pair with the highest work of separation less the cost of its two cuts, which is the potential's less what the bare slabs gain in DFT. Band edges are those of the unstrained bulk crystals in HSE06, plus any spin–orbit shift from r²SCAN in VASP, lined up by the atoms' potentials in each slab's middle, and followed to the interface along any field there.", "check_against_measurements": {"summary": "The barriers were compared with published measurements on 249 pairs, whatever face was measured and with a pair's two barriers related by its measured gap, and were 0.45 eV off for electrons and 0.53 for holes (root mean square), with the largest misses on wide gaps. Their differences between two substrates under one metal beat predicting none, though for electrons only narrowly without the gaps of over 5 eV, but those between two metals on one substrate didn't: they were 0.44 eV off against 0.38, though 70% of those measured at 0.2 eV or more had the right sign. The works were compared with those of 62 pairs, mostly from liquid drops on ceramics or glass and then raised by 28% (the median by which the solid metals' calculated surface energies exceed their liquids' measured surface tensions), and were 0.76 J/m² too high on average, most of all on nitrides, SiC and diamond, and their differences were worse than predicting none (1.04 against 0.54 J/m²). The dipole is unchecked. Where two metals' barriers were calculated to differ by 0.65 eV or more, the measured difference was typically a third of that, so a ranking of metals is the calculation's, and may not hold in real contacts. The 25 electron barriers that were calculated at 0.6 eV or less, with 1.5 eV or more for holes, were 0.5 eV too low on average. About a fifth of the library was added after this comparison: most of its magnets, ordered alloys and semimetals, every crystal of over 24 atoms, and those with Pr, Nd or a noble gas. Eleven electron barriers with those metals, seven of them Cr's, were then 0.77 eV off, or 0.43 without Cr on BN, which was 2.2 eV too low. Three more were stopped unfinished.", "properties": {"electron barrier": {"bar": "missed, with an error in a change of substrate of 0.63 eV, against a bar of 0.40 and 1.31 for predicting no change", "least_change_taken_as_resolved": "0.65 eV"}, "hole barrier": {"bar": "missed, with an error in a change of substrate of 0.80 eV, against a bar of 0.40 and 1.71 for predicting no change", "least_change_taken_as_resolved": "0.8 eV"}}, "failed": {"a barrier's change between two metals on one substrate": "an error of 0.44 eV, against a bar of 0.40 and 0.38 for predicting no change", "work of separation": "an error in a change of 1.04 J/m², against a bar of 0.45 and 0.54 for predicting no change"}}, "known_limit": "Against measurements of liquid metals on crystals with a gap, this method's works of separation did worse than predicting no change. They are those of ideal, clean faces, and can be many times the measured ones, above all on diamond, SiC and nitrides. Our DFT code often warns that a k-mesh, which is shifted off Γ, lacks the crystal's symmetry. For 107 bulk crystals with that warning, the HSE06 gaps were within 0.1 eV of VASP's. Its effect on the slabs is untested.", "warnings": ["Nothing tests how far the two crystals would react in time, or whether this interface could be grown. Other faces, endings or oxygen contents can give very different values."], "caution": "Some of these results are doubtful; see the notes after them.", "substrate": {"formula": "CaO2", "space_group": "I4/mmm", "lattice_lengths_A": [3.273, 3.273, 6.634], "face": "(001)", "cells_in_the_ending": 1, "outer_planes_before_relaxing": "O, Ca at 0.8 Å, O at 1.5 Å", "on_the_relaxed_bare_face": "each element's outermost atom lies at a depth of 0.0 Å for O and 0.8 Å for Ca", "hse06_gap_eV": 5.11, "r2scan_rvv10_gap_without_spin_orbit_coupling_eV": 3.51, "spin_orbit_coupling_included": false, "bare_ionisation_energy_eV": 6.44, "bare_electron_affinity_eV": 1.33}, "film": {"formula": "PaN", "space_group": "Fm-3m", "lattice_lengths_A": [4.935, 4.935, 4.935], "face": "(100)", "cells_in_the_ending": 1, "outer_planes_before_relaxing": "PaN, PaN at 2.5 Å", "on_the_relaxed_bare_face": "each element's outermost atom lies at a depth of 0.0 Å for N and 0.1 Å for Pa", "note": "The lattice lengths are the unstrained crystal's, and the bare levels the strained film's.", "bare_work_function_eV": 2.69}, "fit": "4 cells of PaN(100) on 5 of CaO₂(001), with [01-1] along [120], in 53.6 Å² and 130 atoms; the film is strained by +4.9% and +4.9% in the plane and −3.9% along its normal", "values": {"electron_barrier_eV": 3.02, "hole_barrier_eV": 2.09, "work_of_separation_J_per_m2": 8.41, "shortest_distance_across_A": 2.04, "interface_dipole_eV": -1.66}, "standard_errors": {}, "definitions": {"electron_barrier_eV": "The substrate's conduction edge less the Fermi level.", "hole_barrier_eV": "The Fermi level less the substrate's valence edge.", "work_of_separation_J_per_m2": "The energy to part the interface into two relaxed slabs, with the film still strained.", "shortest_distance_across_A": "The shortest distance between an atom of the substrate and one of the film.", "interface_dipole_eV": "How far joining raises the film's levels against the substrate's, from where a common vacuum level puts them."}, "search": ["the learned potential PET-MAD, with D3's dispersion, relaxed 32 placings, and has a work of separation of 8.45 J/m² for this one", "CaO₂ ends, before relaxing and in one cell of its face, in O, Ca at 0.8 Å, O at 1.5 Å", "PaN ends, before relaxing and in one cell of its face, in PaN, PaN at 2.5 Å"], "other_endings": [], "bonding": "shortest distance across 2.04 Å (Pa–O, the film's atom first); contacts within 1.17 times their covalent radii and 0.7 Å of both atoms' shortest: Pa–O 20.5 per nm² at 2.04–2.25 Å", "structure": {"cell_A": [[3.273, 6.546, 0.0], [-6.546, 3.273, 0.0], [0.0, 0.0, 44.8]], "symbols": "O Ca O O Ca O O Ca O O Ca O O Ca O O Ca O O Ca O O Ca O O Ca O O Ca O O Ca O O Ca O O Ca O O Ca O O Ca O O Ca O O Ca O O Ca O O Ca O O Ca O O Ca O O Ca O O Ca O O Ca O O Ca O O Ca O O Ca O O Ca O O Ca O O Ca O Pa N Pa N Pa N Pa N Pa N Pa N Pa N Pa N Pa N Pa N Pa N Pa N Pa N Pa N Pa N Pa N Pa N Pa N Pa N Pa N", "substrate_atoms": 90, "positions_from_the_learned_potential_A": [[-3.28, 3.26, 7.03], [-1.64, 4.9, 7.86], [-3.27, 3.27, 8.54], [-1.65, 4.91, 10.4], [-3.28, 3.27, 11.16], [-1.64, 4.91, 11.89], [-3.27, 3.27, 13.71], [-1.64, 4.91, 14.46], [-3.27, 3.27, 15.21], [-1.64, 4.91, 17.02], [-3.27, 3.27, 17.78], [-1.64, 4.91, 18.53], [-3.27, 3.27, 20.34], [-1.64, 4.89, 21.25], [-3.27, 3.23, 21.81], [-1.59, 4.89, 23.78], [-3.27, 3.26, 24.05], [-0.22, 5.96, 26.61], [-3.28, 6.54, 7.03], [-1.64, 8.18, 7.86], [-3.27, 6.54, 8.54], [-1.65, 8.19, 10.4], [-3.28, 6.55, 11.16], [-1.64, 8.18, 11.89], [-3.27, 6.55, 13.71], [-1.64, 8.18, 14.46], [-3.27, 6.55, 15.21], [-1.64, 8.18, 17.02], [-3.27, 6.55, 17.78], [-1.64, 8.18, 18.53], [-3.27, 6.55, 20.34], [-1.64, 8.15, 21.27], [-3.35, 6.58, 21.82], [-1.69, 8.16, 23.77], [-3.2, 6.43, 24.08], [-3.72, 3.05, 26.31], [-3.28, 9.81, 7.03], [-4.91, 4.9, 7.86], [-3.27, 9.81, 8.54], [-4.92, 4.91, 10.4], [3.26, 6.55, 11.16], [-4.91, 4.91, 11.89], [0.0, 0.0, 13.71], [-4.91, 4.91, 14.46], [0.0, 0.0, 15.21], [-4.91, 4.91, 17.02], [0.0, 0.0, 17.78], [-4.91, 4.91, 18.53], [0.0, 0.0, 20.34], [-4.92, 4.88, 21.26], [3.2, 6.44, 21.82], [-4.91, 4.94, 23.77], [-6.44, 3.35, 24.15], [-3.21, 6.65, 26.53], [-0.0, 3.26, 7.03], [1.63, 4.9, 7.86], [-0.0, 3.27, 8.54], [1.62, 4.91, 10.4], [-0.01, 3.27, 11.16], [1.64, 4.91, 11.89], [0.0, 3.27, 13.71], [1.64, 4.91, 14.46], [0.0, 3.27, 15.21], [1.64, 4.91, 17.02], [0.0, 3.27, 17.78], [1.64, 4.91, 18.53], [0.0, 3.27, 20.34], [1.64, 4.9, 20.8], [0.07, 3.31, 21.82], [1.7, 4.89, 24.81], [-0.09, 3.19, 24.08], [2.66, 6.81, 26.65], [-0.0, 6.54, 7.03], [-1.64, 1.63, 7.86], [-0.0, 6.54, 8.54], [-1.65, 1.64, 10.4], [-0.01, 6.55, 11.16], [-1.64, 1.64, 11.89], [0.0, 6.55, 13.71], [-1.64, 1.64, 14.46], [0.0, 6.55, 15.21], [-1.64, 1.64, 17.02], [0.0, 6.55, 17.78], [-1.64, 1.64, 18.53], [0.0, 6.55, 20.34], [-1.63, 1.61, 21.25], [0.07, 6.44, 21.83], [-1.64, 1.57, 23.83], [-0.08, 6.63, 24.15], [0.17, 3.18, 26.49], [-2.18, 6.5, 37.7], [0.01, 7.34, 37.77], [0.27, 7.32, 35.41], [-2.2, 6.52, 35.48], [-2.18, 6.51, 33.04], [0.28, 7.33, 33.04], [0.38, 7.34, 30.65], [-2.15, 6.49, 30.73], [-1.69, 6.46, 27.96], [0.34, 7.76, 28.63], [-3.82, 3.23, 37.7], [-1.62, 4.07, 37.77], [-1.37, 4.05, 35.41], [-3.84, 3.24, 35.48], [-3.81, 3.24, 33.04], [-1.36, 4.06, 33.04], [-1.35, 4.13, 30.65], [-3.87, 3.29, 30.75], [-3.9, 3.31, 28.19], [-1.67, 4.11, 28.58], [1.09, 4.87, 37.7], [-3.26, 8.98, 37.77], [-3.0, 8.96, 35.41], [1.07, 4.88, 35.48], [1.1, 4.87, 33.04], [-2.99, 8.97, 33.04], [-2.99, 8.86, 30.6], [1.12, 4.89, 30.79], [1.68, 4.81, 26.82], [-2.63, 8.56, 28.59], [-0.55, 1.59, 37.7], [-4.9, 5.71, 37.77], [-4.64, 5.69, 35.41], [-0.57, 1.61, 35.48], [-0.54, 1.6, 33.04], [-4.63, 5.69, 33.04], [-4.71, 5.72, 30.62], [-0.58, 1.66, 30.72], [-0.6, 1.92, 27.92], [-4.96, 5.39, 28.6]], "relaxed_positions_A": [[-3.28, 3.26, 7.03], [-1.64, 4.9, 7.86], [-3.27, 3.27, 8.54], [-1.65, 4.91, 10.4], [-3.28, 3.27, 11.16], [-1.64, 4.91, 11.89], [-3.27, 3.27, 13.71], [-1.64, 4.91, 14.46], [-3.27, 3.27, 15.21], [-1.64, 4.91, 17.02], [-3.27, 3.27, 17.78], [-1.64, 4.91, 18.53], [-3.27, 3.27, 20.34], [-1.61, 4.9, 21.31], [-3.27, 3.21, 21.82], [-1.56, 4.92, 23.73], [-3.21, 3.26, 24.12], [-0.19, 5.95, 26.63], [-3.28, 6.54, 7.03], [-1.64, 8.18, 7.86], [-3.27, 6.54, 8.54], [-1.65, 8.19, 10.4], [-3.28, 6.55, 11.16], [-1.64, 8.18, 11.89], [-3.27, 6.55, 13.71], [-1.64, 8.18, 14.46], [-3.27, 6.55, 15.21], [-1.64, 8.18, 17.02], [-3.27, 6.55, 17.78], [-1.64, 8.18, 18.53], [-3.27, 6.55, 20.34], [-1.6, 8.17, 21.0], [-3.26, 6.64, 21.82], [-1.64, 8.2, 24.14], [-3.17, 6.47, 24.09], [-2.81, 2.82, 26.45], [-3.28, 9.81, 7.03], [-4.91, 4.9, 7.86], [-3.27, 9.81, 8.54], [-4.92, 4.91, 10.4], [3.26, 6.55, 11.16], [-4.91, 4.91, 11.89], [0.0, 0.0, 13.71], [-4.91, 4.91, 14.46], [0.0, 0.0, 15.21], [-4.91, 4.91, 17.02], [0.0, 0.0, 17.78], [-4.91, 4.91, 18.53], [0.0, 0.0, 20.34], [-4.87, 4.89, 21.28], [3.28, 6.42, 21.82], [-4.86, 4.92, 23.79], [-6.45, 3.35, 24.12], [-3.3, 6.6, 26.47], [-0.0, 3.26, 7.03], [1.63, 4.9, 7.86], [-0.0, 3.27, 8.54], [1.62, 4.91, 10.4], [-0.01, 3.27, 11.16], [1.64, 4.91, 11.89], [0.0, 3.27, 13.71], [1.64, 4.91, 14.46], [0.0, 3.27, 15.21], [1.64, 4.91, 17.02], [0.0, 3.27, 17.78], [1.64, 4.91, 18.53], [0.0, 3.27, 20.34], [1.65, 4.91, 20.78], [0.15, 3.33, 21.81], [1.7, 4.91, 24.74], [-0.03, 3.23, 24.04], [2.64, 6.84, 26.53], [-0.0, 6.54, 7.03], [-1.64, 1.63, 7.86], [-0.0, 6.54, 8.54], [-1.65, 1.64, 10.4], [-0.01, 6.55, 11.16], [-1.64, 1.64, 11.89], [0.0, 6.55, 13.71], [-1.64, 1.64, 14.46], [0.0, 6.55, 15.21], [-1.64, 1.64, 17.02], [0.0, 6.55, 17.78], [-1.64, 1.64, 18.53], [0.0, 6.55, 20.34], [-1.6, 1.62, 21.32], [0.09, 6.48, 21.83], [-1.6, 1.61, 23.73], [-0.04, 6.63, 24.19], [0.18, 3.25, 26.37], [-2.38, 6.5, 37.66], [-0.18, 7.34, 37.72], [0.07, 7.32, 35.37], [-2.4, 6.52, 35.44], [-2.37, 6.51, 33.0], [0.08, 7.33, 33.0], [0.21, 7.37, 30.64], [-2.28, 6.48, 30.5], [-1.81, 6.42, 27.95], [0.13, 7.83, 28.57], [-4.01, 3.23, 37.66], [-1.82, 4.07, 37.72], [-1.56, 4.05, 35.37], [-4.03, 3.24, 35.44], [-4.01, 3.24, 33.0], [-1.55, 4.06, 33.0], [-1.56, 4.13, 30.66], [-4.08, 3.31, 30.47], [-4.15, 3.32, 28.05], [-1.89, 4.13, 28.54], [0.9, 4.87, 37.66], [-3.45, 8.98, 37.72], [-3.2, 8.96, 35.37], [0.88, 4.88, 35.44], [0.9, 4.87, 33.0], [-3.19, 8.97, 33.0], [-3.18, 8.84, 30.55], [0.95, 4.9, 30.64], [1.67, 4.83, 26.78], [-2.75, 8.47, 28.45], [-0.74, 1.59, 37.66], [-5.09, 5.71, 37.72], [-4.83, 5.69, 35.37], [-0.76, 1.61, 35.44], [-0.73, 1.6, 33.0], [-4.83, 5.69, 33.0], [-4.93, 5.68, 30.56], [-0.76, 1.64, 30.56], [-1.03, 2.09, 27.57], [-5.09, 5.26, 28.49]], "largest_force_eV_per_A": 0.059}, "notes_on_the_results": {"warnings": ["The joined cell has rearranged, moving an atom of O in CaO₂ by 2.7 Å and an atom of Pa in PaN by 1.7 Å, and another search could end elsewhere.", "The crystals have begun to react or mix, and the values include that. These atoms have lost at least half of their shortest bonds to their own crystal, and are bonded to the other: 6 O of CaO₂ (from O to Pa) and 1 Pa of PaN (from N to O)."]}, "run_times": ["structure search with the learned potential PET-MAD and D3 (130 atoms): 272 s on 16 vCPUs (Intel Xeon).", "r²SCAN+rVV10 potentials and edges of a bulk crystal in our DFT code (3 atoms): 4 s on 16 vCPUs (AMD EPYC).", "HSE06 band edges of a bulk crystal in our DFT code (3 atoms): 6 s on 16 vCPUs (AMD EPYC).", "r²SCAN+rVV10 relaxation of a slab in our DFT code, 3 runs (40 to 130 atoms): 456 to 3,717 s each on 16 vCPUs (Intel Xeon).", "r²SCAN+rVV10 single point of a slab in our DFT code, 2 runs (40 to 130 atoms): 180 to 2,172 s each on 16 vCPUs (Intel Xeon).", "r²SCAN+rVV10 relaxation of a slab in our DFT code (90 atoms): 104 s on 16 vCPUs (Intel Xeon).", "r²SCAN+rVV10 single point of a slab in our DFT code (90 atoms): 96 s on 16 vCPUs (Intel Xeon)."]}